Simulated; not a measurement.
{"reaction": "RuCl4 + AlI3 → RuCl3I + AlClI2", "what": "Exchange of ligands in the gas: Cl on Ru changes places with I on the Al of AlI3.", "about": "One reaction of two uncharged molecules in the gas. The first is a precursor for atomic layer or chemical vapour deposition, a fragment of one or the product of its earlier exchanges, and the other a co-reactant, etchant, by-product or radical that it may meet. Such reactions run where doses overlap, and are only analogues of those on a surface. The reaction was listed by rule, so the same pair may react faster in another way, and its molecules may never have been made. Each is taken as a monomer, though some, such as BH3 and many of Al's, dimerise. Formulas show which atoms are joined, and no multiple bonds.", "method": {"program": "PySCF 2.15.1, in Gaussian basis sets with density fitting. Elements beyond Kr have scalar-relativistic core potentials, and lighter ones no relativity.", "search": "The learned potential OrbMol-v2 searched each molecule's shapes, conformers and spins. It sought the path from random guesses with the bonds half made, and by drawing the free molecules together, and followed each saddle down on both sides. Isomers of one complex are taken to interconvert freely.", "structures": "The lowest few forms of each molecule and the lowest path's saddles were relaxed in ωB97X-D3(BJ), in def2-TZVP with def2-SVP on C and H. So were that path's intermediates, and the reactants' complex and the deepest one where the potential binds them by over 34 kJ/mol, in one whole spin. That functional also gave the harmonic vibrations (by finite differences), the dipoles, the Mayer bond orders and the Hirshfeld charges, whose free atoms are spherical, spin-restricted Hartree–Fock ones.", "energies": "Single points on those structures in def2-TZVPD, with no counterpoise correction. ωB97M-V is the main method, and each molecule has the spin that is lowest in it. Open shells are unrestricted, and so is a singlet saddle, pair's complex or molecule with a partly filled d shell, where ωB97X-D3(BJ) finds that lower. Those states were tested for stability only in that functional, from which the others start. The d⁰ molecules of Cr, Ru and Os were tested too, unless a doubt says otherwise, but are taken as open shells only where all four functionals prefer that by 8 kJ/mol or more, since exact exchange favours it. Other singlet molecules are restricted and untested. r²SCAN has no exact exchange, and usually puts barriers too low. Spin–orbit coupling is left out, but for the levels of free O, OH and halogen atoms, which are from separate first-order PBE0 runs in our DFT code.", "CCSD(T)": "On restricted Hartree–Fock orbitals with a frozen core, in def2-TZVPP, plus MP2's change on going to def2-QZVPP. It isn't extrapolated to a complete basis. Transition metals' outer s and p shells, and the d shells of Ga to Br and In to I, are correlated in these valence bases with no counterpoise correction, which overbinds their saddles and complexes (by up to 26 kJ/mol, or 39%, in a few tests in MP2).", "thermal_terms": "Ideal gases at 1 bar, of rigid rotors with unscaled harmonic vibrations, each in one conformer. The entropy of modes under about 100 cm⁻¹ is damped by Grimme's formula. All the methods share these terms.", "rates": "Transition-state theory from the free reactants over each saddle, with Eckart's tunnelling. That is in series with their meeting, as hard spheres 5 Å across, and with the products' parting, by detailed balance with such a meeting (or for a single product, with its falling apart at kT/h). They're forward rates, in the limit of high pressure, with any complex in a steady state. An error of 10 kJ/mol changes one eightfold at 300 °C. The shared entropies' error can be tenfold too, and isn't in the spread."}, "known_errors": ["Against measurements on small molecules, ωB97M-V missed three of our five marks. Its reaction enthalpies are off by 7 kJ/mol on average (8%) in 27 cases with no transition metal, which passed, and by 20 (24%) in 14 with one, which missed. Its 16 rates of abstraction are off threefold on average, which passed. Its 12 other rates are off twentyfold, and their changes between like cases by 106%, which missed. The worst are its only two of transition metals: Ti(NMe2)4 with NH3 is ten million times too slow, for no known reason, and Fe(CO)4 with H2, which changes spin, 20,000 times too fast. Its 20 activation energies are off by 7 kJ/mol (42%), which missed. In that order CCSD(T), which lacks that Ti case, is off by 6%, 16%, elevenfold, eightfold and 21%. Four more cases have no calculated rate. Nearly all the rates are of silanes and germanes, and none is of Mo, W, Ru, Rh or Ir, nor of an exchange between centres, a silylation, an addition to an oxo or a transfer of O.", "In 47 random cases with a rate, most of them small, a separate search from other random starts gave one over ten times higher in 1 (2%), by 300,000 times, and over ten times lower in 2.", "DFT refines only the potential's lowest saddle for a stage, unless that fails. "], "molecules": {"RuCl4": {"spin": "singlet", "other_spins_over_it_kJ_mol": {"quintet": {"ωB97M-V": 25.2, "PW6B95-D3(BJ)": 20.9, "PBE0-D3(BJ)": 6.1, "r²SCAN-D4": -11.8}, "triplet": {"ωB97M-V": 33.0, "PW6B95-D3(BJ)": 28.4, "PBE0-D3(BJ)": 22.0, "r²SCAN-D4": 18.0}}, "reacting_bonds": ["Ru–Cl 2.16 Å, order 1.10"], "charges_e": ["Ru +0.51"], "dipole_D": 0.01, "symmetry_number": 12}, "AlI3": {"spin": "singlet", "reacting_bonds": ["Al–I 2.43 Å, order 1.29"], "charges_e": ["Al +0.35"], "dipole_D": 0.01, "symmetry_number": 6}, "RuCl3I": {"spin": "singlet", "other_spins_over_it_kJ_mol": {"triplet": {"ωB97M-V": 22.6, "PW6B95-D3(BJ)": 20.1, "PBE0-D3(BJ)": 14.7, "r²SCAN-D4": 13.2}, "quintet": {"ωB97M-V": 29.8, "PW6B95-D3(BJ)": 24.9, "PBE0-D3(BJ)": 11.2, "r²SCAN-D4": -5.4}}, "reacting_bonds": ["Ru–I 2.47 Å, order 1.24"], "charges_e": ["Ru +0.44"], "dipole_D": 0.63, "symmetry_number": 3}, "AlClI2": {"spin": "singlet", "reacting_bonds": ["Al–Cl 2.07 Å, order 1.26"], "charges_e": ["Al +0.41"], "dipole_D": 0.55, "symmetry_number": 2}}, "reaction_enthalpy_at_298_K_kJ_mol": {"ωB97M-V": -46.2, "PW6B95-D3(BJ)": -50.1, "PBE0-D3(BJ)": -47.3, "r²SCAN-D4": -49.6, "CCSD(T)": -57.1, "range": "10.9 kJ/mol, 22% of their mean size", "signs": "agree"}, "of_which_zero_point_kJ_mol": 0.3, "reaction_entropy_at_298_K_J_mol_K": 19.0, "ωB97M-V_reaction_free_energy_at_1_bar_kJ_mol": {"100 °C": -53.4, "200 °C": -55.4, "300 °C": -57.4, "400 °C": -59.4}, "paths": [{"whole_spin": "singlet", "tries": 64, "path": "The lowest found. A lower one may exist.", "stages": [{"no_barrier": "On the potential the free reactants can fall together into an intermediate with both the old and the new bonds with no barrier. ωB97X-D3(BJ) single points at 19 places on that approach, from +1 to -121 kJ/mol over those molecules in their lowest spins, show none over 4 kJ/mol, though one between two of them wouldn't show, and that functional and basis tend to bind more than ωB97M-V does."}, {"saddle_between": "an intermediate with both the old and the new bonds and the products' complex, by descents in DFT", "imaginary_mode_cm-1": "28i", "enthalpy_over_the_free_reactants_at_298_K_kJ_mol": {"ωB97M-V": -83.0, "PW6B95-D3(BJ)": -95.7, "PBE0-D3(BJ)": -92.4, "r²SCAN-D4": -84.3, "CCSD(T)": -94.2, "range": "12.7 kJ/mol, 14% of their mean size", "signs": "agree"}, "of_which_zero_point_kJ_mol": 2.2, "entropy_at_298_K_J_mol_K": -171.7, "parting": ["Ru–Cl 3.66 Å, order 0.04", "Al–I 2.73 Å, order 0.50"], "forming": ["Ru–I 2.50 Å, order 1.07", "Al–Cl 2.10 Å, order 1.14"], "charge_on_the_first_reactants_atoms_e": -0.04, "structure_Å": "Ru 0.00 0.00 0.00; Cl 0.24 1.61 -1.42; Cl -1.12 -2.69 2.21; Cl 1.00 -1.79 -0.64; Cl 0.18 0.69 2.03; Al -2.55 -2.94 0.69; I -2.43 -0.44 -0.40; I -4.93 -2.85 1.30; I -1.94 -4.41 -1.17"}], "lowest_complexes_found": [{"what": "the products' complex", "enthalpy_over_the_free_reactants_at_298_K_kJ_mol": {"ωB97M-V": -124.7, "PW6B95-D3(BJ)": -141.5, "PBE0-D3(BJ)": -139.7, "r²SCAN-D4": -131.3, "range": "16.8 kJ/mol, 13% of their mean size", "signs": "agree"}, "entropy_at_298_K_J_mol_K": -172.1, "parting": ["Ru–Cl 2.47 Å, order 0.55", "Al–I 4.07 Å, order 0.00"], "forming": ["Ru–I 2.45 Å, order 1.43", "Al–Cl 2.20 Å, order 0.78"], "other_bonds_between_the_two": ["Cl–Al 2.25 Å, order 0.67"], "charge_on_the_first_reactants_atoms_e": -0.06, "spin_on_them": -0.35}, {"what": "an intermediate with both the old and the new bonds", "enthalpy_over_the_free_reactants_at_298_K_kJ_mol": {"ωB97M-V": -97.9, "PW6B95-D3(BJ)": -109.2, "PBE0-D3(BJ)": -105.5, "r²SCAN-D4": -94.9, "range": "14.3 kJ/mol, 14% of their mean size", "signs": "agree"}, "entropy_at_298_K_J_mol_K": -168.7, "parting": ["Ru–Cl 2.52 Å, order 0.48", "Al–I 2.66 Å, order 0.55"], "forming": ["Ru–I 2.51 Å, order 1.02", "Al–Cl 2.17 Å, order 0.86"], "charge_on_the_first_reactants_atoms_e": -0.11}]}], "rates": {"°C": [100, 200, 300, 400], "log10_rate_constant_cm3_per_molecule_and_s": {"ωB97M-V": [-9.7, -9.7, -9.7, -9.7], "PW6B95-D3(BJ)": [-9.7, -9.7, -9.7, -9.6], "PBE0-D3(BJ)": [-9.7, -9.7, -9.7, -9.6], "r²SCAN-D4": [-9.7, -9.7, -9.7, -9.7], "CCSD(T)": [-9.7, -9.7, -9.7, -9.6], "range": [0.0, 0.0, 0.0, 0.1]}, "ωB97M-V_log10_chance_per_collision": [0.0, 0.0, 0.0, -0.1], "ωB97M-V_limited_at_300_°C_by": "the reactants' meeting, so this is only a ceiling, and the need to line up can make the real rate far lower", "ωB97M-V_tunnelling_factor_at_the_highest_saddle": [1.0, 1.0, 1.0, 1.0]}, "doubts": ["Some of these results are doubtful; see the notes after them."], "notes_on_the_results": {"doubts": ["RuCl4 is lower as a quintet in r²SCAN-D4 (12 kJ/mol), but every method's values are for the singlet.", "RuCl3I is lower as a quintet in r²SCAN-D4 (5 kJ/mol), but every method's values are for the singlet.", "A complex mixes spins (⟨S²⟩ is 0.92 in ωB97M-V, for 0), so one determinant describes it poorly, and nothing was projected out.", "Its highest saddle lies below the free reactants in electronic energy, where transition-state theory overstates the rate."]}, "run_times": ["search over shapes, conformers and spins, with the learned potential OrbMol-v2, 4 runs (4 to 5 atoms): 13 to 47 s each on 4 vCPUs (AMD EPYC).", "ωB97X-D3(BJ) relaxations and vibrations, and single points in four functionals, in PySCF, 2 runs (5 atoms): 3,400 to 6,372 s each on 16 vCPUs (AMD EPYC).", "ωB97X-D3(BJ) relaxations and vibrations, and single points in four functionals, in PySCF, 2 runs (4 atoms): 91 to 127 s each on 8 vCPUs (AMD EPYC).", "search for a reaction's path, with the learned potential OrbMol-v2 (9 atoms): 92 s on 16 vCPUs (Intel Xeon).", "ωB97X-D3(BJ) single points along a path, in PySCF (9 atoms): 2,318 s on 16 vCPUs (AMD EPYC).", "ωB97X-D3(BJ) saddle search and vibrations, and single points in four functionals, in PySCF (9 atoms): 4,006 s on 16 vCPUs (AMD EPYC).", "ωB97X-D3(BJ) relaxation of a complex, its vibrations, and single points in four functionals, in PySCF, 3 runs (9 atoms): 4,055 to 6,791 s each on 16 vCPUs (AMD EPYC, Intel Xeon).", "CCSD(T) in a triple-zeta basis, and MP2 in that and a quadruple-zeta one, in PySCF (9 atoms): 17,690 s on 32 vCPUs (Intel Xeon).", "CCSD(T) in a triple-zeta basis, and MP2 in that and a quadruple-zeta one, in PySCF, 4 runs (4 to 5 atoms): 207 to 687 s each on 8 vCPUs (AMD EPYC)."]}